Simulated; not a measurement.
{"series": "Ordered monolayers: R–COOH → RCOO* + ½ H₂; bare Ir(111); 4.49 molecules per nm²", "what_changes": "the tail", "about": "These values are gathered from the members' own records, and the series may have further members that aren't given here. A pair of members is compared in the methods that have both. The methods disagree on it if two put it in opposite orders, each by more than any stated margin, and it's otherwise too close to tell if one is within that margin. Signs are counted likewise. A percentage is null where the mean size is within the margin. Agreement between methods doesn't show that they're right.", "quantities": [{"quantity": "the energy of the equation, per molecule, in eV"}, {"quantity": "the change of work function, in eV", "methods_and_checks": ["Plane-wave PAW DFT in VASP 6.6.1, at 0 K with no vibrations. rev-vdW-DF2 relaxed the structures, and r²SCAN+rVV10, optB88-vdW and BEEF-vdW are single points on those. These calculations missed our marks against measured monolayers, as their changes of work function are off by 69 to 87%, mostly too negative, and their energies are unchecked. A second, harder search of 55 random layers found a packing over 0.1 eV lower for 3 of them, by up to 0.3 eV (16%). It moved their changes of work function, which depend strongly on the packing, by about 0.14 eV (12%) on average, and by up to 1.6 eV."], "members": [{"member": "R = ethyl", "r²SCAN+rVV10": -2.14, "BEEF-vdW": -1.98}, {"member": "R = butyl", "r²SCAN+rVV10": -2.12, "BEEF-vdW": -1.95}, {"member": "R = phenyl", "r²SCAN+rVV10": -2.35, "BEEF-vdW": -2.18}, {"member": "R = benzyl", "note": "This layer is overcrowded: in rev-vdW-DF2 that of 3.93 per nm², at -1.35 eV a molecule, is lower even per area.", "r²SCAN+rVV10": -1.93, "BEEF-vdW": -1.76}, {"member": "R = octyl", "r²SCAN+rVV10": -2.18, "BEEF-vdW": -1.99}, {"member": "R = 11-aminoundecyl", "r²SCAN+rVV10": -2.36, "BEEF-vdW": -2.18}, {"member": "R = 11-hydroxyundecyl", "r²SCAN+rVV10": -2.33, "BEEF-vdW": -2.14}, {"member": "R = undec-10-enyl", "r²SCAN+rVV10": -1.82, "BEEF-vdW": -1.66}, {"member": "R = undecyl", "r²SCAN+rVV10": -2.02, "BEEF-vdW": -1.85}, {"member": "R = 12,12,12-trifluorododecyl", "r²SCAN+rVV10": -0.17, "BEEF-vdW": 0.0}, {"member": "R = biphenyl-4-yl", "r²SCAN+rVV10": -2.48, "BEEF-vdW": -2.31}, {"member": "R = dodecyl", "r²SCAN+rVV10": -2.01, "BEEF-vdW": -1.85}, {"member": "R = octadecyl", "r²SCAN+rVV10": -2.01, "BEEF-vdW": -1.85}], "agreement": {"margin": 0.3, "all methods": {"on_each_member's_sign": {"agree": 12, "disagree": 0, "too_close_to_tell": 1}, "on_each_pair's_order": {"agree": 33, "disagree": 0, "too_close_to_tell": 45}}}}]}